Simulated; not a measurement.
{"formula": "SrRu3Sn6", "space_group": "Cmcm", "property": "Bader charges", "method": {"name": "r²SCAN, with Bader's analysis of the density", "program": "our DFT code", "known_error": "In our tests on over 100 crystals, our DFT code's and VASP's mean charges of an element differed by 0.01 e in the median, and by about 0.3 e at most, in perchlorates, where our DFT code's match a calculation with all the electrons."}, "notes": ["Sites are numbered by element in the order of the structure's list, and are given only where an element's atoms differ by 0.05 e or more.", "A Bader charge is not an oxidation state: in a salt it's usually smaller, and in an alloy it also counts how the atoms share the space.", "Our own script averages the atoms' charges, and gives any maximum of the density on a bond between two like atoms of a non-metal or metalloid to those atoms.", "Electrons between the atoms, as in an electride, count as an atom's unless the density has a maximum there.", "The values leave out spin–orbit coupling."], "values": {"mean_charges_e": {"Sr": 1.41, "Ru": -0.73, "Sn": 0.13}, "charges_of_unlike_sites_e": {"Ru1": -0.78, "Ru2": -0.7, "Sn1": 0.46, "Sn2": 0.4, "Sn3": 0.05, "Sn4": -0.1}, "mean_basin_volumes_Å3": {"Sr": 21.6, "Ru": 19.2, "Sn": 25.7}}, "structure": {"cell": {"a": 8.077, "b": 26.203, "c": 4.413}, "sites": [["Sr", "4c", 0, 0.0913, 0.25], ["Ru", "4c", 0, 0.537, 0.25], ["Ru", "8g", 0.1887, 0.716, 0.25], ["Sn", "4c", 0, 0.2519, 0.25], ["Sn", "4c", 0, 0.6346, 0.25], ["Sn", "8g", 0.1885, 0.8246, 0.25], ["Sn", "8g", 0.197, 0.4523, 0.25]], "relaxed_in": "r²SCAN", "starting_structure": "a guess, made by putting other elements into another crystal's structure, and relaxing or resizing it with learned potentials"}, "ground_state": {"method": "r²SCAN", "program": "our DFT code", "energy_above_hull_meV_per_atom": 4, "magnetic_order": "none"}, "run_times": {"this_property": ["Our DFT code, r²SCAN single point with Bader charges (20 atoms, 192 k-points): 47 s on 16 vCPUs (Intel Xeon)."]}}